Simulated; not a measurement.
{"formula": "Hf6PdGe2", "space_group": "P-62m", "property": "Bader charges", "method": {"name": "r²SCAN, with Bader's analysis of the density", "program": "our DFT code", "known_error": "In our tests on over 100 crystals, our DFT code's and VASP's mean charges of an element differed by 0.01 e in the median, and by about 0.3 e at most, in perchlorates, where our DFT code's match a calculation with all the electrons."}, "notes": ["Sites are numbered by element in the order of the structure's list, and are given only where an element's atoms differ by 0.05 e or more.", "A Bader charge is not an oxidation state: in a salt it's usually smaller, and in an alloy it also counts how the atoms share the space.", "Our own script averages the atoms' charges, and gives any maximum of the density on a bond between two like atoms of a non-metal or metalloid to those atoms.", "Electrons between the atoms, as in an electride, count as an atom's unless the density has a maximum there.", "The values leave out spin–orbit coupling."], "structure": {"cell": {"a": 7.57, "c": 3.549}, "sites": [["Hf", "3f", 0.4072, 0, 0], ["Hf", "3g", 0.7375, 0, 0.5], ["Pd", "1a", 0, 0, 0], ["Ge", "2d", "1/3", "2/3", 0.5]], "relaxed_in": "r²SCAN", "starting_structure": "a guess, made by putting other elements into a structure that a learned potential had relaxed, and scaling its cell"}, "values": {"mean_charges_e": {"Hf": 1.0, "Pd": -2.25, "Ge": -1.86}, "charges_of_unlike_sites_e": {"Hf1": 0.97, "Hf2": 1.03}, "mean_basin_volumes_Å3": {"Hf": 17.3, "Pd": 23.8, "Ge": 24.3}}, "ground_state": {"method": "r²SCAN", "program": "our DFT code", "energy_above_hull_meV_per_atom": 89, "magnetic_order": "none"}, "run_times": {"this_property": ["Our DFT code, r²SCAN single point with Bader charges (9 atoms, 686 k-points): 88 s on 4 vCPUs (Intel Xeon)."]}}